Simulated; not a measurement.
{"material": "C222₁ Y₃TaO₇(010) on Cm AlGa₃N₄(010) [wurtzite (11-20)]", "family": "junctions of semiconductors and insulators", "design": {"substrate": "AlGa3N4", "film": "Y3TaO7", "fit": 1}, "method": "One abrupt interface between two stoichiometric slabs in vacuum, at 0 K, with the film strained to the substrate. Indices are on the axes of each space group's standard setting. Each crystal was relaxed beforehand in r²SCAN+rVV10 in VASP. The learned potential PET-MAD ranked its faces and endings, and with D3 chose the arrangement, and but for magnetic metals and some other magnets set the film's thinning and inner displacements and each slab's far face, which DFT holds as they are. r²SCAN+rVV10 in our DFT code (PAW, 480 eV, dipole correction) relaxed up to 6 Å on each side of the interface, and the same atoms of each slab alone, for up to three pairs of endings. The values are those of the pair with the highest work of separation less the cost of its two cuts, which is the potential's less what the bare slabs gain in DFT. Band edges are those of the unstrained bulk crystals in HSE06, plus any spin–orbit shift from r²SCAN in VASP, lined up by the atoms' potentials in each slab's middle, and followed to the interface along any field there.", "check_against_measurements": {"summary": "The valence offsets were compared with published measurements on 103 pairs, whatever face was measured, and the conduction offsets on 40, many of them derived from measured gaps. They were 0.91 and 0.93 eV off (root mean square). Half of the valence offsets were within 0.38 eV, but 19 missed by over 1 eV, and the worst by 3.9 eV. Sorted afterwards, those with a face that is said to be made neutral by a partly filled plane, or with a warning of a field, did no better than predicting no change, and those with a gap of over 6 eV were about 1.2 eV off. The work and the dipole are unchecked. About a fifth of the library was added after this comparison: most of its magnets, ordered alloys and semimetals, every crystal of over 24 atoms, and those with Pr, Nd or a noble gas.", "properties": {"valence offset": {"bar": "missed, with a mean error in a change of 0.92 eV, against a bar of 0.35 and 1.76 for predicting no change", "least_change_taken_as_resolved": "0.95 eV"}, "conduction offset": {"bar": "missed, with a mean error in a change of 0.70 eV, against a bar of 0.35 and 1.42 for predicting no change", "least_change_taken_as_resolved": "0.95 eV"}}}, "known_limit": "Our DFT code often warns that a k-mesh, which is shifted off Γ, lacks the crystal's symmetry. For 107 bulk crystals with that warning, the HSE06 gaps were within 0.1 eV of VASP's. Its effect on the slabs is untested.", "warnings": ["AlGa₃N₄ is a small ordered cell, which stands for a crystal whose mixed atoms are usually disordered. Its gap and band edges may differ from a random one's by a few tenths of an eV.", "Nothing tests how far the two crystals would react in time, or whether this interface could be grown. Other faces, endings or oxygen contents can give very different values."], "caution": "Some of these results are doubtful; see the notes after them.", "substrate": {"formula": "AlGa3N4", "space_group": "Cm", "lattice_lengths_A": [11.642, 3.161, 5.475], "face": "(010)", "cells_in_the_ending": 1, "outer_planes_before_relaxing": "AlGa₃N₄, AlGa₃N₄ at 1.6 Å", "on_the_relaxed_bare_face": "each element's outermost atom lies at a depth of 0.0 Å for N, 0.2 Å for Ga and 0.3 Å for Al", "hse06_gap_eV": 3.73, "r2scan_rvv10_gap_without_spin_orbit_coupling_eV": 2.87, "spin_orbit_coupling_included": true, "bare_ionisation_energy_eV": 6.68, "bare_electron_affinity_eV": 2.95}, "film": {"formula": "Y3TaO7", "space_group": "C222_1", "lattice_lengths_A": [7.451, 10.467, 7.424], "face": "(010)", "cells_in_the_ending": 1, "outer_planes_before_relaxing": "O, Y₂ at 1.3 Å, O₅ at 2.5 Å (the cut goes through a plane of O₆, and leaves it partly filled, with O)", "on_the_relaxed_bare_face": "each element's outermost atom lies at a depth of 0.0 Å for O, 1.3 Å for Y and 3.4 Å for Ta", "note": "The lattice lengths are the unstrained crystal's, and the bare levels the strained film's.", "hse06_gap_eV": 5.07, "r2scan_rvv10_gap_without_spin_orbit_coupling_eV": 4.06, "spin_orbit_coupling_included": true, "bare_ionisation_energy_eV": 6.97, "bare_electron_affinity_eV": 1.9}, "fit": "2 cells of Y₃TaO₇(010) on 2 of AlGa₃N₄(010), with [10-1] along [101], in 112.5 Å² and 368 atoms; the film is strained by +4.1% and −2.3% in the plane and −0.4% along its normal", "values": {"valence_offset_eV": -0.28, "conduction_offset_eV": 1.05, "work_of_separation_J_per_m2": 1.39, "shortest_distance_across_A": 1.74, "interface_dipole_eV": 0.0, "alignment": "straddling (type I), with the lower conduction edge in AlGa₃N₄ and the higher valence edge in AlGa₃N₄"}, "standard_errors": {}, "definitions": {"valence_offset_eV": "The film's valence edge less the substrate's.", "conduction_offset_eV": "The film's conduction edge less the substrate's.", "work_of_separation_J_per_m2": "The energy to part the interface into two relaxed slabs, with the film still strained.", "shortest_distance_across_A": "The shortest distance between an atom of the substrate and one of the film.", "interface_dipole_eV": "How far joining raises the film's levels against the substrate's, from where a common vacuum level puts them."}, "search": ["the learned potential PET-MAD, with D3's dispersion, relaxed 32 placings, and has a work of separation of 1.46 J/m² for this one", "AlGa₃N₄ ends, before relaxing and in one cell of its face, in AlGa₃N₄, AlGa₃N₄ at 1.6 Å", "Y₃TaO₇ ends, before relaxing and in one cell of its face, in O, Y₂ at 1.3 Å, O₅ at 2.5 Å (the cut goes through a plane of O₆, and leaves it partly filled, with O)", "AlGa₃N₄'s indices are on its ordered cell's axes, and its (010) is the (11-20) face of its parent wurtzite", "Y₃TaO₇ is chiral, and the search may have laid it in either hand"], "other_endings": [], "bonding": "shortest distance across 1.74 Å (O–Al, the film's atom first); contacts within 1.17 times their covalent radii and 0.7 Å of both atoms' shortest: O–Al 0.9 per nm² at 1.74 Å, O–Ga 0.9 per nm² at 1.83 Å, Y–N 3.6 per nm² at 2.41–2.53 Å", "structure": {"cell_A": [[0.001, 10.274, 0.0], [-10.951, 0.0, 0.0], [0.0, 0.0, 56.0]], "symbols": "Ga Ga Ga Al N N N N Ga Ga Ga Al N N N N Ga Ga Ga Al N N N N Ga Ga Ga Al N N N N Ga Ga Ga Al N N N N Ga Ga Ga Al N N N N Ga Ga Ga Al N N N N Ga Ga Ga Al N N N N Ga Ga Ga Al N N N N Ga Ga Ga Al N N N N Ga Ga Ga Al N N N N Ga Ga Ga Al N N N N Ga Ga Ga Al N N N N Ga Ga Ga Al N N N N Ga Ga Ga Al N N N N Ga Ga Ga Al N N N N Ga Ga Ga Al N N N N Ga Ga Ga Al N N N N Ga Ga Ga Al N N N N Ga Ga Ga Al N N N N Ga Ga Ga Al N N N N Ga Ga Ga Al N N N N Ga Ga Ga Al N N N N Ga Ga Ga Al N N N N O Y Y O O O O O O Y Y Ta Ta O O O O O O O Y Y Y Y O O O O O O O Y Y Ta Ta O O O O O O O Y Y Y Y O O O O O O O Y Y Ta Ta O O O O O O O Y Y Y Y O O O O O O O Y Y Ta Ta O O O O O O Y Y O O Y Y O O O O O O Y Y Ta Ta O O O O O O O Y Y Y Y O O O O O O O Y Y Ta Ta O O O O O O O Y Y Y Y O O O O O O O Y Y Ta Ta O O O O O O O Y Y Y Y O O O O O O O Y Y Ta Ta O O O O O O Y Y O", "substrate_atoms": 192, "positions_from_the_learned_potential_A": [[-2.94, 5.03, 7.68], [-4.39, 2.45, 7.7], [-2.92, 10.17, 7.69], [-4.38, 7.61, 7.72], [-2.72, 3.22, 7.54], [-4.6, 0.65, 7.43], [-2.76, 8.36, 7.49], [-4.57, 5.85, 7.48], [-0.03, 0.0, 9.0], [-1.81, 7.72, 9.01], [-5.49, 5.15, 9.0], [-1.81, 2.59, 9.04], [-5.44, 8.32, 9.07], [-1.83, 5.78, 9.05], [-0.04, 3.2, 9.05], [-1.83, 0.69, 9.04], [-2.74, 5.14, 10.65], [-4.56, 2.58, 10.66], [-2.74, 0.01, 10.66], [-4.55, 7.72, 10.66], [-2.69, 3.17, 10.64], [-4.58, 0.63, 10.62], [-2.76, 8.34, 10.64], [-4.57, 5.81, 10.63], [0.0, 10.27, 12.22], [-1.82, 7.72, 12.22], [-5.47, 5.16, 12.22], [-1.82, 2.59, 12.22], [-5.43, 8.31, 12.22], [-1.82, 5.77, 12.22], [-0.03, 3.21, 12.22], [-1.82, 0.69, 12.22], [-2.74, 5.14, 13.8], [-4.56, 2.58, 13.8], [-2.73, 0.02, 13.8], [-4.56, 7.72, 13.8], [-2.7, 3.17, 13.8], [-4.56, 0.64, 13.8], [-2.77, 8.34, 13.8], [-4.55, 5.83, 13.8], [0.0, 10.27, 15.38], [-1.82, 7.72, 15.38], [-5.47, 5.16, 15.38], [-1.82, 2.59, 15.38], [-5.43, 8.31, 15.38], [-1.82, 5.77, 15.38], [-0.03, 3.21, 15.38], [-1.82, 0.69, 15.38], [-2.74, 5.14, 16.96], [-4.56, 2.58, 16.96], [-2.73, 0.02, 16.96], [-4.56, 7.72, 16.96], [-2.7, 3.17, 16.96], [-4.56, 0.64, 16.96], [-2.77, 8.34, 16.96], [-4.55, 5.83, 16.96], [0.0, 10.27, 18.54], [-1.82, 7.72, 18.54], [-5.47, 5.16, 18.54], [-1.82, 2.59, 18.54], [-5.43, 8.31, 18.54], [-1.82, 5.77, 18.54], [-0.03, 3.21, 18.54], [-1.82, 0.69, 18.54], [-2.74, 5.13, 20.12], [-4.56, 2.59, 20.12], [-2.73, 0.03, 20.11], [-4.56, 7.72, 20.11], [-2.7, 3.18, 20.11], [-4.56, 0.65, 20.11], [-2.78, 8.35, 20.11], [-4.55, 5.82, 20.12], [-0.0, 0.01, 21.68], [-1.83, 7.72, 21.66], [-5.48, 5.16, 21.68], [-1.82, 2.58, 21.69], [-5.43, 8.31, 21.68], [-1.84, 5.78, 21.73], [-0.02, 3.2, 21.69], [-1.82, 0.68, 21.69], [-2.77, 5.1, 23.33], [-4.53, 2.61, 23.31], [-2.74, 0.06, 23.31], [-4.59, 7.71, 23.29], [-2.7, 3.18, 23.24], [-4.56, 0.68, 23.26], [-2.8, 8.36, 23.26], [-4.56, 5.81, 23.32], [-0.23, 10.21, 24.67], [-1.69, 7.64, 24.58], [-5.7, 5.07, 24.66], [-1.81, 2.55, 24.86], [-5.49, 8.33, 24.76], [-1.81, 5.83, 24.91], [-0.07, 3.21, 24.82], [-1.86, 0.71, 24.86], [-8.41, 5.03, 7.68], [-9.87, 2.45, 7.7], [-8.39, 10.17, 7.69], [-9.86, 7.61, 7.72], [-8.2, 3.22, 7.54], [-10.07, 0.65, 7.43], [-8.24, 8.36, 7.49], [-10.05, 5.85, 7.48], [-5.5, 0.0, 9.0], [-7.28, 7.72, 9.01], [-0.01, 5.15, 9.0], [-7.29, 2.59, 9.04], [-10.91, 8.32, 9.07], [-7.3, 5.78, 9.05], [-5.52, 3.2, 9.05], [-7.3, 0.69, 9.04], [-8.22, 5.14, 10.65], [-10.03, 2.58, 10.66], [-8.21, 0.01, 10.66], [-10.03, 7.72, 10.66], [-8.17, 3.17, 10.64], [-10.05, 0.63, 10.62], [-8.24, 8.34, 10.64], [-10.04, 5.81, 10.63], [-5.47, 10.27, 12.22], [-7.3, 7.72, 12.22], [-10.94, 5.16, 12.22], [-7.3, 2.59, 12.22], [-10.91, 8.31, 12.22], [-7.3, 5.77, 12.22], [-5.51, 3.21, 12.22], [-7.29, 0.69, 12.22], [-8.21, 5.14, 13.8], [-10.04, 2.58, 13.8], [-8.2, 0.02, 13.8], [-10.03, 7.72, 13.8], [-8.17, 3.17, 13.8], [-10.04, 0.64, 13.8], [-8.25, 8.34, 13.8], [-10.03, 5.83, 13.8], [-5.47, 10.27, 15.38], [-7.3, 7.72, 15.38], [-10.94, 5.16, 15.38], [-7.3, 2.59, 15.38], [-10.91, 8.31, 15.38], [-7.3, 5.77, 15.38], [-5.51, 3.21, 15.38], [-7.29, 0.69, 15.38], [-8.21, 5.14, 16.96], [-10.04, 2.58, 16.96], [-8.2, 0.02, 16.96], [-10.03, 7.72, 16.96], [-8.17, 3.17, 16.96], [-10.04, 0.64, 16.96], [-8.25, 8.34, 16.96], [-10.03, 5.83, 16.96], [-5.47, 10.27, 18.54], [-7.3, 7.72, 18.54], [-10.94, 5.16, 18.54], [-7.3, 2.59, 18.54], [-10.91, 8.31, 18.54], [-7.3, 5.77, 18.54], [-5.51, 3.21, 18.54], [-7.29, 0.69, 18.54], [-8.21, 5.14, 20.12], [-10.04, 2.58, 20.11], [-8.2, 0.02, 20.12], [-10.03, 7.73, 20.12], [-8.18, 3.18, 20.11], [-10.03, 0.64, 20.12], [-8.25, 8.34, 20.11], [-10.03, 5.83, 20.12], [-5.48, 10.27, 21.66], [-7.3, 7.72, 21.69], [-0.0, 5.15, 21.65], [-7.31, 2.58, 21.66], [-10.92, 8.32, 21.71], [-7.31, 5.77, 21.7], [-5.52, 3.21, 21.72], [-7.3, 0.68, 21.73], [-8.22, 5.17, 23.31], [-10.06, 2.58, 23.32], [-8.23, 10.26, 23.33], [-10.01, 7.75, 23.3], [-8.2, 3.19, 23.25], [-10.03, 0.63, 23.32], [-8.25, 8.33, 23.25], [-10.04, 5.85, 23.26], [-5.63, 10.12, 24.56], [-7.27, 7.66, 24.86], [-0.14, 4.99, 24.56], [-7.14, 2.51, 24.57], [-10.94, 8.34, 24.87], [-7.37, 5.78, 24.89], [-5.52, 3.22, 24.92], [-7.27, 0.74, 24.9], [-3.35, 9.05, 48.57], [-10.01, 2.81, 47.29], [-2.15, 10.16, 47.3], [-0.61, 1.34, 46.54], [-5.88, 9.43, 46.31], [-0.81, 8.67, 46.31], [-8.59, 1.39, 46.27], [-9.05, 6.44, 46.27], [-3.34, 9.05, 45.65], [-10.14, 0.27, 45.01], [-2.03, 2.41, 45.02], [-1.95, 7.72, 45.12], [-10.21, 5.24, 45.12], [-0.6, 6.48, 44.37], [-3.45, 0.99, 43.73], [-8.71, 1.71, 43.73], [-1.23, 8.86, 43.68], [-10.92, 4.12, 43.68], [-8.82, 9.05, 43.95], [-0.61, 1.35, 43.67], [-10.31, 7.7, 42.66], [-7.32, 0.13, 42.65], [-1.95, 0.16, 42.29], [-10.21, 2.54, 42.29], [-0.6, 6.48, 41.3], [-3.34, 9.05, 41.19], [-8.67, 7.04, 41.17], [-8.96, 0.79, 41.17], [-0.22, 9.16, 41.14], [-6.47, 8.95, 41.14], [-0.61, 1.35, 40.52], [-1.81, 7.92, 39.86], [-10.35, 5.04, 39.86], [-10.18, 0.07, 39.84], [-1.99, 2.62, 39.84], [-8.82, 9.05, 39.15], [-0.72, 3.56, 38.56], [-0.49, 9.41, 38.56], [-9.43, 1.21, 38.49], [-2.73, 1.49, 38.49], [-0.61, 6.48, 38.51], [-3.34, 9.05, 38.4], [-7.57, 0.01, 37.42], [-10.07, 7.82, 37.42], [-10.14, 2.77, 37.06], [-2.02, 10.2, 37.06], [-8.82, 9.05, 36.09], [-0.61, 1.35, 35.98], [-5.93, 9.6, 35.96], [-0.75, 8.5, 35.96], [-8.43, 1.45, 35.92], [-9.2, 6.38, 35.92], [-3.34, 9.05, 35.3], [-10.02, 0.22, 34.65], [-2.14, 2.48, 34.65], [-1.96, 7.77, 34.63], [-10.2, 5.19, 34.63], [-0.61, 6.48, 33.94], [-3.46, 0.99, 33.35], [-8.7, 1.71, 33.35], [-1.22, 8.91, 33.28], [-10.94, 4.05, 33.28], [-8.82, 9.05, 33.29], [-0.61, 1.35, 33.18], [-10.28, 7.76, 32.2], [-7.36, 0.07, 32.17], [-1.92, 0.21, 31.83], [-10.25, 2.49, 31.81], [-0.58, 6.47, 30.83], [-3.33, 9.04, 30.54], [-8.55, 7.18, 30.91], [-9.02, 0.75, 30.76], [-0.24, 9.16, 30.72], [-6.45, 8.91, 30.76], [-0.63, 1.32, 30.05], [-1.65, 7.9, 29.5], [-10.47, 5.05, 29.45], [-10.18, 0.14, 29.3], [-2.03, 2.53, 29.36], [-8.85, 9.03, 28.79], [-0.81, 3.62, 28.23], [-0.4, 9.3, 28.12], [-9.24, 1.25, 28.08], [-3.14, 1.3, 28.37], [-0.63, 6.45, 28.02], [-7.63, 10.25, 27.16], [-10.04, 7.8, 27.14], [-8.32, 8.52, 26.1], [-8.82, 3.91, 48.57], [-4.54, 7.94, 47.29], [-7.63, 5.02, 47.3], [-6.08, 6.48, 46.54], [-0.41, 4.29, 46.31], [-6.28, 3.54, 46.31], [-3.11, 6.53, 46.27], [-3.58, 1.3, 46.27], [-8.82, 3.91, 45.65], [-4.67, 5.41, 45.01], [-7.5, 7.55, 45.02], [-7.42, 2.58, 45.12], [-4.74, 0.11, 45.12], [-6.08, 1.35, 44.37], [-8.92, 6.13, 43.73], [-3.23, 6.85, 43.73], [-6.7, 3.72, 43.68], [-5.44, 9.25, 43.68], [-3.34, 3.92, 43.95], [-6.08, 6.49, 43.67], [-4.84, 2.56, 42.66], [-1.85, 5.27, 42.65], [-7.43, 5.29, 42.29], [-4.73, 7.67, 42.29], [-6.08, 1.35, 41.3], [-8.82, 3.92, 41.19], [-3.2, 1.9, 41.17], [-3.49, 5.93, 41.17], [-5.7, 4.02, 41.14], [-0.99, 3.81, 41.14], [-6.08, 6.48, 40.52], [-7.28, 2.79, 39.86], [-4.88, 10.18, 39.86], [-4.7, 5.2, 39.84], [-7.46, 7.76, 39.84], [-3.34, 3.91, 39.15], [-6.2, 8.69, 38.56], [-5.96, 4.28, 38.56], [-3.96, 6.34, 38.49], [-8.2, 6.62, 38.49], [-6.08, 1.35, 38.51], [-8.82, 3.92, 38.4], [-2.1, 5.14, 37.42], [-4.59, 2.69, 37.42], [-4.67, 7.91, 37.06], [-7.5, 5.06, 37.06], [-3.34, 3.91, 36.09], [-6.08, 6.48, 35.98], [-0.46, 4.47, 35.96], [-6.23, 3.36, 35.96], [-2.96, 6.59, 35.92], [-3.73, 1.24, 35.92], [-8.82, 3.92, 35.3], [-4.55, 5.35, 34.65], [-7.62, 7.61, 34.65], [-7.44, 2.63, 34.63], [-4.72, 0.06, 34.63], [-6.08, 1.35, 33.94], [-8.94, 6.13, 33.35], [-3.22, 6.85, 33.35], [-6.69, 3.77, 33.28], [-5.46, 9.19, 33.28], [-3.34, 3.92, 33.29], [-6.08, 6.48, 33.18], [-4.81, 2.62, 32.2], [-1.88, 5.2, 32.17], [-7.39, 5.35, 31.83], [-4.78, 7.63, 31.82], [-6.06, 1.34, 30.82], [-8.8, 3.9, 30.54], [-3.08, 2.04, 30.92], [-3.53, 5.9, 30.75], [-5.69, 4.04, 30.72], [-0.97, 3.77, 30.76], [-6.1, 6.46, 30.03], [-7.1, 2.79, 29.49], [-5.0, 10.19, 29.45], [-4.69, 5.29, 29.29], [-7.51, 7.68, 29.35], [-3.37, 3.89, 28.78], [-6.3, 8.78, 28.22], [-5.86, 4.17, 28.12], [-3.75, 6.38, 28.07], [-8.62, 6.44, 28.36], [-6.1, 1.33, 28.01], [-2.14, 5.09, 27.16], [-4.55, 2.66, 27.13], [-2.81, 3.33, 26.07]], "relaxed_positions_A": [[-2.94, 5.03, 7.68], [-4.39, 2.45, 7.7], [-2.92, 10.17, 7.69], [-4.38, 7.61, 7.72], [-2.72, 3.22, 7.54], [-4.6, 0.65, 7.43], [-2.76, 8.36, 7.49], [-4.57, 5.85, 7.48], [-0.03, 0.0, 9.0], [-1.81, 7.72, 9.01], [-5.49, 5.15, 9.0], [-1.81, 2.59, 9.04], [-5.44, 8.32, 9.07], [-1.83, 5.78, 9.05], [-0.04, 3.2, 9.05], [-1.83, 0.69, 9.04], [-2.74, 5.14, 10.65], [-4.56, 2.58, 10.66], [-2.74, 0.01, 10.66], [-4.55, 7.72, 10.66], [-2.69, 3.17, 10.64], [-4.58, 0.63, 10.62], [-2.76, 8.34, 10.64], [-4.57, 5.81, 10.63], [0.0, 10.27, 12.22], [-1.82, 7.72, 12.22], [-5.47, 5.16, 12.22], [-1.82, 2.59, 12.22], [-5.43, 8.31, 12.22], [-1.82, 5.77, 12.22], [-0.03, 3.21, 12.22], [-1.82, 0.69, 12.22], [-2.74, 5.14, 13.8], [-4.56, 2.58, 13.8], [-2.73, 0.02, 13.8], [-4.56, 7.72, 13.8], [-2.7, 3.17, 13.8], [-4.56, 0.64, 13.8], [-2.77, 8.34, 13.8], [-4.55, 5.83, 13.8], [0.0, 10.27, 15.38], [-1.82, 7.72, 15.38], [-5.47, 5.16, 15.38], [-1.82, 2.59, 15.38], [-5.43, 8.31, 15.38], [-1.82, 5.77, 15.38], [-0.03, 3.21, 15.38], [-1.82, 0.69, 15.38], [-2.74, 5.14, 16.96], [-4.56, 2.58, 16.96], [-2.73, 0.02, 16.96], [-4.56, 7.72, 16.96], [-2.7, 3.17, 16.96], [-4.56, 0.64, 16.96], [-2.77, 8.34, 16.96], [-4.55, 5.83, 16.96], [0.0, 10.27, 18.54], [-1.82, 7.72, 18.54], [-5.47, 5.16, 18.54], [-1.82, 2.59, 18.54], [-5.43, 8.31, 18.54], [-1.82, 5.77, 18.54], [-0.03, 3.21, 18.54], [-1.82, 0.69, 18.54], [-2.73, 5.13, 20.13], [-4.56, 2.59, 20.13], [-2.73, 0.03, 20.12], [-4.56, 7.72, 20.11], [-2.7, 3.18, 20.11], [-4.56, 0.65, 20.12], [-2.77, 8.35, 20.11], [-4.55, 5.82, 20.13], [-0.01, 0.01, 21.7], [-1.83, 7.72, 21.67], [-5.48, 5.16, 21.69], [-1.82, 2.59, 21.69], [-5.43, 8.31, 21.68], [-1.84, 5.78, 21.73], [-0.02, 3.2, 21.69], [-1.82, 0.68, 21.69], [-2.77, 5.11, 23.34], [-4.53, 2.62, 23.32], [-2.74, 0.06, 23.32], [-4.59, 7.72, 23.3], [-2.7, 3.18, 23.24], [-4.56, 0.68, 23.26], [-2.81, 8.36, 23.26], [-4.56, 5.81, 23.33], [-0.22, 10.21, 24.71], [-1.71, 7.66, 24.61], [-5.69, 5.08, 24.7], [-1.82, 2.56, 24.87], [-5.51, 8.34, 24.76], [-1.81, 5.84, 24.92], [-0.08, 3.22, 24.81], [-1.86, 0.72, 24.85], [-8.41, 5.03, 7.68], [-9.87, 2.45, 7.7], [-8.39, 10.17, 7.69], [-9.86, 7.61, 7.72], [-8.2, 3.22, 7.54], [-10.07, 0.65, 7.43], [-8.24, 8.36, 7.49], [-10.05, 5.85, 7.48], [-5.5, 0.0, 9.0], [-7.28, 7.72, 9.01], [-0.01, 5.15, 9.0], [-7.29, 2.59, 9.04], [-10.91, 8.32, 9.07], [-7.3, 5.78, 9.05], [-5.52, 3.2, 9.05], [-7.3, 0.69, 9.04], [-8.22, 5.14, 10.65], [-10.03, 2.58, 10.66], [-8.21, 0.01, 10.66], [-10.03, 7.72, 10.66], [-8.17, 3.17, 10.64], [-10.05, 0.63, 10.62], [-8.24, 8.34, 10.64], [-10.04, 5.81, 10.63], [-5.47, 10.27, 12.22], [-7.3, 7.72, 12.22], [-10.94, 5.16, 12.22], [-7.3, 2.59, 12.22], [-10.91, 8.31, 12.22], [-7.3, 5.77, 12.22], [-5.51, 3.21, 12.22], [-7.29, 0.69, 12.22], [-8.21, 5.14, 13.8], [-10.04, 2.58, 13.8], [-8.2, 0.02, 13.8], [-10.03, 7.72, 13.8], [-8.17, 3.17, 13.8], [-10.04, 0.64, 13.8], [-8.25, 8.34, 13.8], [-10.03, 5.83, 13.8], [-5.47, 10.27, 15.38], [-7.3, 7.72, 15.38], [-10.94, 5.16, 15.38], [-7.3, 2.59, 15.38], [-10.91, 8.31, 15.38], [-7.3, 5.77, 15.38], [-5.51, 3.21, 15.38], [-7.29, 0.69, 15.38], [-8.21, 5.14, 16.96], [-10.04, 2.58, 16.96], [-8.2, 0.02, 16.96], [-10.03, 7.72, 16.96], [-8.17, 3.17, 16.96], [-10.04, 0.64, 16.96], [-8.25, 8.34, 16.96], [-10.03, 5.83, 16.96], [-5.47, 10.27, 18.54], [-7.3, 7.72, 18.54], [-10.94, 5.16, 18.54], [-7.3, 2.59, 18.54], [-10.91, 8.31, 18.54], [-7.3, 5.77, 18.54], [-5.51, 3.21, 18.54], [-7.29, 0.69, 18.54], [-8.21, 5.14, 20.12], [-10.04, 2.58, 20.12], [-8.2, 0.02, 20.13], [-10.03, 7.73, 20.13], [-8.18, 3.18, 20.11], [-10.03, 0.64, 20.13], [-8.24, 8.34, 20.11], [-10.03, 5.83, 20.12], [-5.48, 10.27, 21.67], [-7.3, 7.72, 21.7], [-0.0, 5.15, 21.67], [-7.31, 2.59, 21.67], [-10.92, 8.32, 21.71], [-7.31, 5.78, 21.7], [-5.52, 3.21, 21.71], [-7.3, 0.68, 21.73], [-8.22, 5.17, 23.32], [-10.06, 2.57, 23.33], [-8.23, 10.26, 23.34], [-10.01, 7.76, 23.3], [-8.2, 3.19, 23.25], [-10.03, 0.63, 23.33], [-8.25, 8.34, 23.25], [-10.03, 5.86, 23.27], [-5.62, 10.13, 24.59], [-7.29, 7.66, 24.88], [-0.13, 5.01, 24.58], [-7.15, 2.52, 24.59], [-10.95, 8.34, 24.87], [-7.37, 5.78, 24.9], [-5.52, 3.22, 24.92], [-7.27, 0.75, 24.9], [-3.35, 9.05, 48.56], [-10.01, 2.81, 47.29], [-2.15, 10.16, 47.29], [-0.61, 1.34, 46.53], [-5.88, 9.43, 46.3], [-0.8, 8.67, 46.31], [-8.58, 1.39, 46.26], [-9.05, 6.44, 46.27], [-3.34, 9.05, 45.65], [-10.14, 0.27, 45.01], [-2.02, 2.41, 45.01], [-1.94, 7.72, 45.11], [-10.21, 5.24, 45.12], [-0.6, 6.48, 44.36], [-3.45, 0.99, 43.73], [-8.71, 1.71, 43.72], [-1.23, 8.86, 43.67], [-10.91, 4.12, 43.67], [-8.82, 9.05, 43.94], [-0.6, 1.35, 43.66], [-10.31, 7.7, 42.65], [-7.32, 0.13, 42.65], [-1.95, 0.16, 42.28], [-10.21, 2.54, 42.28], [-0.6, 6.48, 41.3], [-3.34, 9.05, 41.19], [-8.67, 7.04, 41.17], [-8.96, 0.79, 41.16], [-0.22, 9.16, 41.13], [-6.46, 8.95, 41.13], [-0.6, 1.35, 40.51], [-1.81, 7.92, 39.86], [-10.35, 5.04, 39.86], [-10.18, 0.07, 39.84], [-1.98, 2.62, 39.84], [-8.82, 9.05, 39.14], [-0.72, 3.56, 38.56], [-0.49, 9.41, 38.56], [-9.43, 1.21, 38.48], [-2.72, 1.49, 38.48], [-0.6, 6.48, 38.5], [-3.34, 9.05, 38.39], [-7.57, 0.01, 37.42], [-10.06, 7.82, 37.41], [-10.14, 2.77, 37.05], [-2.02, 10.2, 37.05], [-8.81, 9.05, 36.08], [-0.6, 1.35, 35.97], [-5.93, 9.61, 35.95], [-0.75, 8.5, 35.95], [-8.43, 1.45, 35.92], [-9.2, 6.38, 35.92], [-3.34, 9.05, 35.3], [-10.02, 0.22, 34.64], [-2.14, 2.48, 34.64], [-1.96, 7.77, 34.62], [-10.2, 5.19, 34.62], [-0.6, 6.48, 33.93], [-3.46, 0.99, 33.34], [-8.7, 1.71, 33.34], [-1.22, 8.91, 33.27], [-10.94, 4.05, 33.27], [-8.82, 9.05, 33.29], [-0.6, 1.35, 33.18], [-10.28, 7.75, 32.21], [-7.35, 0.07, 32.19], [-1.92, 0.21, 31.83], [-10.25, 2.48, 31.82], [-0.57, 6.47, 30.84], [-3.33, 9.04, 30.55], [-8.54, 7.19, 30.92], [-9.01, 0.74, 30.77], [-0.23, 9.17, 30.72], [-6.45, 8.91, 30.75], [-0.62, 1.32, 30.04], [-1.65, 7.9, 29.51], [-10.47, 5.04, 29.46], [-10.18, 0.14, 29.32], [-2.03, 2.54, 29.37], [-8.85, 9.03, 28.79], [-0.81, 3.63, 28.23], [-0.4, 9.3, 28.13], [-9.25, 1.25, 28.09], [-3.13, 1.3, 28.37], [-0.63, 6.45, 28.02], [-7.64, 10.26, 27.18], [-10.04, 7.79, 27.16], [-8.33, 8.53, 26.1], [-8.82, 3.92, 48.56], [-4.53, 7.94, 47.29], [-7.63, 5.02, 47.29], [-6.08, 6.48, 46.53], [-0.4, 4.29, 46.3], [-6.28, 3.54, 46.31], [-3.11, 6.53, 46.26], [-3.58, 1.3, 46.27], [-8.82, 3.91, 45.65], [-4.67, 5.41, 45.01], [-7.5, 7.55, 45.01], [-7.42, 2.58, 45.11], [-4.74, 0.11, 45.12], [-6.08, 1.35, 44.36], [-8.92, 6.13, 43.73], [-3.23, 6.85, 43.72], [-6.7, 3.72, 43.67], [-5.44, 9.25, 43.67], [-3.34, 3.92, 43.94], [-6.08, 6.49, 43.66], [-4.84, 2.56, 42.65], [-1.84, 5.27, 42.65], [-7.43, 5.29, 42.28], [-4.73, 7.67, 42.28], [-6.08, 1.35, 41.3], [-8.82, 3.92, 41.19], [-3.2, 1.9, 41.17], [-3.49, 5.93, 41.16], [-5.7, 4.02, 41.13], [-0.99, 3.81, 41.13], [-6.08, 6.48, 40.51], [-7.28, 2.79, 39.86], [-4.88, 10.18, 39.86], [-4.7, 5.2, 39.84], [-7.46, 7.76, 39.84], [-3.34, 3.91, 39.14], [-6.2, 8.69, 38.56], [-5.96, 4.28, 38.56], [-3.95, 6.34, 38.48], [-8.2, 6.62, 38.48], [-6.08, 1.35, 38.5], [-8.82, 3.92, 38.39], [-2.1, 5.14, 37.42], [-4.59, 2.69, 37.41], [-4.67, 7.91, 37.05], [-7.5, 5.06, 37.05], [-3.34, 3.91, 36.08], [-6.08, 6.48, 35.97], [-0.46, 4.47, 35.95], [-6.22, 3.36, 35.95], [-2.96, 6.59, 35.92], [-3.73, 1.24, 35.92], [-8.82, 3.92, 35.3], [-4.54, 5.35, 34.64], [-7.62, 7.61, 34.64], [-7.44, 2.63, 34.62], [-4.72, 0.06, 34.62], [-6.08, 1.35, 33.93], [-8.93, 6.13, 33.34], [-3.22, 6.85, 33.34], [-6.69, 3.77, 33.27], [-5.46, 9.19, 33.27], [-3.34, 3.92, 33.29], [-6.08, 6.48, 33.18], [-4.81, 2.61, 32.22], [-1.87, 5.21, 32.19], [-7.4, 5.35, 31.83], [-4.77, 7.62, 31.81], [-6.06, 1.34, 30.84], [-8.8, 3.91, 30.55], [-3.07, 2.05, 30.92], [-3.52, 5.9, 30.75], [-5.69, 4.04, 30.72], [-0.97, 3.77, 30.76], [-6.09, 6.46, 30.03], [-7.11, 2.78, 29.51], [-5.0, 10.19, 29.46], [-4.7, 5.28, 29.31], [-7.5, 7.69, 29.36], [-3.37, 3.89, 28.78], [-6.3, 8.78, 28.22], [-5.86, 4.17, 28.12], [-3.75, 6.39, 28.07], [-8.61, 6.45, 28.37], [-6.1, 1.33, 28.02], [-2.15, 5.09, 27.18], [-4.55, 2.65, 27.16], [-2.81, 3.34, 26.07]], "largest_force_eV_per_A": 0.013}, "notes_on_the_results": {"warnings": ["The slab of Y₃TaO₇ carries a field, by which its levels are put 0.16 eV higher at the interface than in its middle. The values are less sure for that.", "Y₃TaO₇'s bare levels, and so the dipole, are those of its partly filled plane, and may be far from a real surface's. So may the line-up, where the crystals hardly bond."]}, "run_times": ["structure search with the learned potential PET-MAD and D3 (368 atoms): 872 s on 16 vCPUs (Intel Xeon).", "r²SCAN+rVV10 potentials and edges of a bulk crystal in our DFT code, 2 runs (8 to 22 atoms): 8 to 15 s each on 16 vCPUs (AMD EPYC, Intel Xeon).", "HSE06 band edges of a bulk crystal in our DFT code (8 atoms): 14 s on 16 vCPUs (Intel Xeon).", "HSE06 band edges of a bulk crystal in our DFT code (22 atoms): 13 s on 60 vCPUs (AMD EPYC).", "r²SCAN+rVV10 relaxation of a slab in our DFT code, 3 runs (176 to 368 atoms): 125 to 2,457 s each on 16 vCPUs (Intel Xeon).", "r²SCAN+rVV10 single point of a slab in our DFT code, 3 runs (176 to 368 atoms): 80 to 392 s each on 16 vCPUs (AMD EPYC, Intel Xeon)."]}